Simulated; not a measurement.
{"material": "Pa-3 CuS₂(110) on R3c BiFeO₃(11-20)", "family": "metals on semiconductors and insulators", "design": {"substrate": "BiFeO3", "film": "CuS2", "fit": 1}, "method": "One abrupt interface between two stoichiometric slabs in vacuum, at 0 K, with the film strained to the substrate. Indices are on the axes of each space group's standard setting. Each crystal was relaxed beforehand in r²SCAN+rVV10 in VASP. The learned potential PET-MAD ranked its faces and endings, and with D3 chose the arrangement, and but for magnetic metals and some other magnets set the film's thinning and inner displacements and each slab's far face, which DFT holds as they are. r²SCAN+rVV10 in our DFT code (PAW, 480 eV, dipole correction) relaxed up to 6 Å on each side of the interface, and the same atoms of each slab alone, for up to three pairs of endings. The values are those of the pair with the highest work of separation less the cost of its two cuts, which is the potential's less what the bare slabs gain in DFT. Band edges are those of the unstrained bulk crystals in HSE06, plus any spin–orbit shift from r²SCAN in VASP, lined up by the atoms' potentials in each slab's middle, and followed to the interface along any field there.", "check_against_measurements": {"summary": "The barriers were compared with published measurements on 249 pairs, whatever face was measured and with a pair's two barriers related by its measured gap, and were 0.45 eV off for electrons and 0.53 for holes (root mean square), with the largest misses on wide gaps. Their differences between two substrates under one metal beat predicting none, though for electrons only narrowly without the gaps of over 5 eV, but those between two metals on one substrate didn't: they were 0.44 eV off against 0.38, though 70% of those measured at 0.2 eV or more had the right sign. The works were compared with those of 62 pairs, mostly from liquid drops on ceramics or glass and then raised by 28% (the median by which the solid metals' calculated surface energies exceed their liquids' measured surface tensions), and were 0.76 J/m² too high on average, most of all on nitrides, SiC and diamond, and their differences were worse than predicting none (1.04 against 0.54 J/m²). The dipole is unchecked. Where two metals' barriers were calculated to differ by 0.65 eV or more, the measured difference was typically a third of that, so a ranking of metals is the calculation's, and may not hold in real contacts. The 25 electron barriers that were calculated at 0.6 eV or less, with 1.5 eV or more for holes, were 0.5 eV too low on average. About a fifth of the library was added after this comparison: most of its magnets, ordered alloys and semimetals, every crystal of over 24 atoms, and those with Pr, Nd or a noble gas. Eleven electron barriers with those metals, seven of them Cr's, were then 0.77 eV off, or 0.43 without Cr on BN, which was 2.2 eV too low. Three more were stopped unfinished.", "properties": {"electron barrier": {"bar": "missed, with an error in a change of substrate of 0.63 eV, against a bar of 0.40 and 1.31 for predicting no change", "least_change_taken_as_resolved": "0.65 eV"}, "hole barrier": {"bar": "missed, with an error in a change of substrate of 0.80 eV, against a bar of 0.40 and 1.71 for predicting no change", "least_change_taken_as_resolved": "0.8 eV"}}, "failed": {"a barrier's change between two metals on one substrate": "an error of 0.44 eV, against a bar of 0.40 and 0.38 for predicting no change", "work of separation": "an error in a change of 1.04 J/m², against a bar of 0.45 and 0.54 for predicting no change"}}, "known_limit": "Against measurements of liquid metals on crystals with a gap, this method's works of separation did worse than predicting no change. They are those of ideal, clean faces, and can be many times the measured ones, above all on diamond, SiC and nitrides. Our DFT code often warns that a k-mesh, which is shifted off Γ, lacks the crystal's symmetry. For 107 bulk crystals with that warning, the HSE06 gaps were within 0.1 eV of VASP's. Its effect on the slabs is untested.", "warnings": ["HSE06 can miss a magnet's gap by over 1 eV. It makes those of iron(III)'s and chromium(III)'s oxides too wide, and those of manganese(II)'s compounds too narrow.", "Nothing tests how far the two crystals would react in time, or whether this interface could be grown. Other faces, endings or oxygen contents can give very different values."], "caution": "Some of these results are doubtful; see the notes after them.", "substrate": {"formula": "BiFeO3", "space_group": "R3c", "lattice_lengths_A": [5.558, 5.558, 13.717], "face": "(11-20)", "cells_in_the_ending": 1, "outer_planes_before_relaxing": "O, O at 0.4 Å, O at 1.1 Å, Bi₂Fe₂ at 1.5 Å (the cut goes through a plane of O₃, and leaves it partly filled, with O)", "on_the_relaxed_bare_face": "each element's outermost atom lies at a depth of 0.0 Å for O, 1.1 Å for Bi and 1.5 Å for Fe", "space_group_note": "The group is that without the spins. The cell was relaxed in a magnetic order of lower symmetry.", "hse06_gap_eV": 3.38, "r2scan_rvv10_gap_without_spin_orbit_coupling_eV": 1.89, "spin_orbit_coupling_included": false, "bare_ionisation_energy_eV": 7.32, "bare_electron_affinity_eV": 3.94}, "film": {"formula": "CuS2", "space_group": "Pa-3", "lattice_lengths_A": [5.761, 5.761, 5.761], "face": "(110)", "cells_in_the_ending": 1, "outer_planes_before_relaxing": "S, Cu₂S₂ at 0.8 Å, S at 1.6 Å, S at 2.0 Å", "on_the_relaxed_bare_face": "each element's outermost atom lies at a depth of 0.0 Å for S and 1.1 Å for Cu", "note": "The lattice lengths are the unstrained crystal's, and the bare levels the strained film's.", "bare_work_function_eV": 5.43}, "fit": "1 cell of CuS₂(110) on 1 of BiFeO₃(11-20), with [001] along [1-10-1], in 44.0 Å² and 106 atoms; the film is strained by −2.8% and −3.5% in the plane and +3.5% along its normal", "values": {"electron_barrier_eV": 1.49, "hole_barrier_eV": 1.89, "work_of_separation_J_per_m2": 1.12, "shortest_distance_across_A": 1.9, "interface_dipole_eV": -0.0}, "standard_errors": {"work_of_separation_J_per_m2": 0.03, "electron_barrier_eV": 0.07, "hole_barrier_eV": 0.07, "interface_dipole_eV": 0.11, "shortest_distance_across_A": 0.02}, "definitions": {"electron_barrier_eV": "The substrate's conduction edge less the Fermi level.", "hole_barrier_eV": "The Fermi level less the substrate's valence edge.", "work_of_separation_J_per_m2": "The energy to part the interface into two relaxed slabs, with the film still strained.", "shortest_distance_across_A": "The shortest distance between an atom of the substrate and one of the film.", "interface_dipole_eV": "How far joining raises the film's levels against the substrate's, from where a common vacuum level puts them.", "standard_errors": "Rough allowances for tied endings, a field in a slab, charge in r²SCAN's bands or a semimetal's gap on the k-mesh. They aren't statistical, and leave out the method's own error."}, "search": ["the learned potential PET-MAD, with D3's dispersion, relaxed 48 placings of 3 pairs of endings, and has a work of separation of 1.09 J/m² for this one", "BiFeO₃ ends, before relaxing and in one cell of its face, in O, O at 0.4 Å, O at 1.1 Å, Bi₂Fe₂ at 1.5 Å (the cut goes through a plane of O₃, and leaves it partly filled, with O)", "CuS₂ ends, before relaxing and in one cell of its face, in S, Cu₂S₂ at 0.8 Å, S at 1.6 Å, S at 2.0 Å", "the potential has no spin, and was given Ga in place of Fe"], "other_endings": ["in the same DFT with BiFeO₃ ending in O, O at 0.4 Å, O at 1.3 Å, Bi₂Fe₂ at 1.7 Å (the cut goes through a plane of O₂, and leaves it partly filled, with O), which ranks 0.03 J/m² behind: electron barrier 1.35 eV, hole barrier 2.03 eV, dipole +0.21 eV and work of separation 1.06 J/m², with a bare ionisation energy of 7.25 eV for BiFeO₃ and Cu–O nearest across (its joined cell's furthest atom, of Bi, moved 0.82 Å)", "in the same DFT with BiFeO₃ ending in O₂, O at 0.9 Å, Bi₂Fe₂ at 1.3 Å, O at 1.7 Å (the cut goes through a plane of O₃, and leaves it partly filled, with O₂), which ranks 0.12 J/m² behind: electron barrier 1.65 eV, hole barrier 1.73 eV, dipole −0.03 eV and work of separation 0.93 J/m², with a bare ionisation energy of 7.20 eV for BiFeO₃ and Cu–O nearest across (its joined cell's furthest atom, of O, moved 0.90 Å)", "another pair of endings ties with the first, in this ranking or in the potential's alone, so its values could have come first"], "bonding": "shortest distance across 1.90 Å (Cu–O, the film's atom first); contacts within 1.17 times their covalent radii and 0.7 Å of both atoms' shortest: Cu–O 4.5 per nm² at 1.90–1.98 Å, S–Fe 4.5 per nm² at 2.52–2.75 Å", "magnetism": ["bulk BiFeO₃ is antiferromagnetic, with 4.0 µB on Fe, which came lowest from 6 collinear starts in VASP's r²SCAN before it was relaxed, by 89 meV for each magnetic atom; longer and non-collinear orders weren't tried, and the real crystal's may differ", "in our DFT code's spheres, which differ from VASP's, its magnetic atoms nearest the interface have 3.6 µB on Fe, against 3.5 to 3.7 µB on Fe at the bare face; inside the slab they have 3.7 µB on Fe", "BiFeO₃'s cells are counted as magnetic ones, and its slab's moments needn't cancel", "BiFeO₃'s edges leave out spin–orbit coupling", "with spins started as in the bulk, the joined cell has 0.0 µB, and its parts 0.0"], "moments_of_the_structures_atoms_bohr_magnetons": [-0.18, 0.09, -0.06, 0.0, -0.0, 3.6, -3.5, 0.11, -0.01, 0.07, 0.03, -0.06, -0.07, -0.0, 0.0, 3.69, -3.69, 0.06, 0.05, 0.06, -0.08, -0.06, -0.06, -0.0, 0.0, 3.73, -3.74, 0.07, 0.07, 0.07, -0.06, -0.06, -0.06, -0.0, 0.0, 3.74, -3.74, 0.06, 0.06, 0.06, -0.06, -0.07, -0.07, -0.0, 0.0, 3.73, -3.73, 0.06, 0.07, 0.07, -0.06, -0.05, -0.06, -0.0, 0.0, 3.7, -3.71, 0.07, 0.05, 0.04, -0.08, -0.03, -0.08, 0.0, 0.0, 3.6, -3.65, 0.06, -0.06, 0.08, 0.01, 0.0, 0.01, 0.0, -0.0, 0.01, 0.0, 0.0, 0.0, -0.0, -0.0, -0.0, -0.0, 0.0, -0.01, 0.0, 0.0, 0.0, 0.0, 0.01, 0.02, 0.01, 0.01, 0.01, 0.01, 0.03, 0.03, 0.01, 0.0, -0.02, -0.02, 0.02, -0.16, 0.02, -0.03, -0.0], "structure": {"cell_A": [[5.586, 0.0, 0.0], [0.056, 7.88, 0.0], [0.0, 0.0, 46.08]], "symbols": "O O O Bi Bi Fe Fe O O O O O O Bi Bi Fe Fe O O O O O O Bi Bi Fe Fe O O O O O O Bi Bi Fe Fe O O O O O O Bi Bi Fe Fe O O O O O O Bi Bi Fe Fe O O O O O O Bi Bi Fe Fe O O O S Cu Cu S S S S Cu Cu S S S S Cu Cu S S S S Cu Cu S S S S Cu Cu S S S S Cu Cu S S S", "substrate_atoms": 70, "positions_from_the_learned_potential_A": [[1.24, 6.65, 7.0], [1.95, 2.04, 7.35], [0.56, 4.12, 8.0], [2.81, 3.88, 8.25], [2.51, 0.03, 8.0], [0.45, 2.3, 8.61], [0.47, 5.92, 8.49], [0.59, 0.46, 8.93], [2.13, 5.9, 9.5], [4.46, 2.7, 9.59], [1.82, 2.82, 9.92], [4.9, 6.09, 9.94], [3.37, 0.31, 10.76], [0.01, 0.08, 11.14], [5.61, 4.1, 11.22], [3.13, 6.19, 11.08], [3.16, 2.2, 11.12], [3.43, 4.31, 11.54], [4.88, 2.17, 12.24], [1.76, 6.55, 12.41], [4.55, 6.59, 12.61], [2.11, 2.11, 12.75], [0.61, 4.24, 13.49], [2.86, 3.97, 13.88], [2.83, 0.03, 13.88], [0.33, 2.19, 13.88], [0.36, 6.13, 13.88], [0.58, 0.3, 14.26], [2.14, 6.05, 15.0], [4.52, 2.65, 15.15], [1.73, 2.65, 15.38], [4.93, 6.05, 15.53], [3.37, 0.3, 16.27], [0.04, 0.03, 16.66], [0.07, 3.97, 16.66], [3.15, 6.13, 16.66], [3.13, 2.19, 16.66], [3.4, 4.24, 17.04], [4.9, 2.11, 17.78], [1.76, 6.59, 17.93], [4.55, 6.59, 18.16], [2.11, 2.11, 18.31], [0.61, 4.24, 19.05], [2.86, 3.97, 19.43], [2.83, 0.03, 19.43], [0.33, 2.19, 19.43], [0.36, 6.13, 19.43], [0.58, 0.3, 19.82], [2.14, 6.05, 20.56], [4.54, 2.57, 20.73], [1.74, 2.61, 20.89], [4.92, 6.1, 21.06], [3.39, 0.32, 21.88], [0.04, 0.08, 22.16], [0.07, 3.98, 22.22], [3.2, 6.1, 22.15], [3.13, 2.22, 22.17], [3.41, 4.23, 22.52], [4.86, 2.16, 23.42], [1.81, 6.58, 23.36], [4.56, 6.53, 23.68], [2.08, 2.09, 23.76], [0.62, 4.32, 24.47], [2.76, 3.97, 25.04], [2.9, 7.85, 24.81], [0.43, 2.08, 24.89], [0.43, 6.18, 24.89], [0.65, 0.24, 25.19], [2.15, 6.02, 25.9], [1.43, 2.77, 26.32], [1.1, 7.75, 39.08], [4.67, 3.84, 37.77], [4.75, 7.84, 37.9], [1.2, 4.67, 38.17], [2.51, 3.14, 38.22], [2.45, 7.77, 37.56], [5.29, 1.88, 36.86], [1.85, 5.88, 36.13], [1.93, 1.89, 36.15], [4.04, 5.09, 36.01], [5.27, 6.7, 35.98], [4.07, 1.9, 35.23], [1.29, 3.88, 34.85], [4.69, 7.84, 33.96], [4.66, 3.88, 33.99], [1.29, 0.79, 33.99], [2.46, 7.0, 34.0], [2.45, 3.88, 33.19], [5.25, 5.86, 32.73], [1.84, 1.9, 31.9], [1.89, 5.84, 31.91], [4.05, 1.1, 31.95], [5.22, 2.74, 31.9], [4.1, 5.84, 31.06], [1.3, 7.76, 30.65], [4.68, 3.79, 29.79], [4.65, 7.84, 29.92], [1.28, 4.64, 29.75], [2.45, 3.0, 29.86], [2.49, 7.74, 28.99], [5.28, 1.72, 28.58], [1.83, 5.75, 27.83], [1.94, 1.75, 27.86], [3.97, 4.81, 27.82], [5.18, 6.32, 27.24], [4.11, 1.73, 26.95]], "relaxed_positions_A": [[1.24, 6.65, 7.0], [1.95, 2.04, 7.35], [0.56, 4.12, 8.0], [2.81, 3.88, 8.25], [2.51, 0.03, 8.0], [0.45, 2.3, 8.61], [0.47, 5.92, 8.49], [0.59, 0.46, 8.93], [2.13, 5.9, 9.5], [4.46, 2.7, 9.59], [1.82, 2.82, 9.92], [4.9, 6.09, 9.94], [3.37, 0.31, 10.76], [0.01, 0.08, 11.14], [5.61, 4.1, 11.22], [3.13, 6.19, 11.08], [3.16, 2.2, 11.12], [3.43, 4.31, 11.54], [4.88, 2.17, 12.24], [1.76, 6.55, 12.41], [4.55, 6.59, 12.61], [2.11, 2.11, 12.75], [0.61, 4.24, 13.49], [2.86, 3.97, 13.88], [2.83, 0.03, 13.88], [0.33, 2.19, 13.88], [0.36, 6.13, 13.88], [0.58, 0.3, 14.26], [2.14, 6.05, 15.0], [4.52, 2.65, 15.15], [1.73, 2.65, 15.38], [4.93, 6.05, 15.53], [3.37, 0.3, 16.27], [0.04, 0.03, 16.66], [0.07, 3.97, 16.66], [3.15, 6.13, 16.66], [3.13, 2.19, 16.66], [3.4, 4.24, 17.04], [4.9, 2.11, 17.78], [1.76, 6.59, 17.93], [4.55, 6.59, 18.16], [2.11, 2.11, 18.31], [0.61, 4.24, 19.05], [2.86, 3.97, 19.43], [2.83, 0.03, 19.43], [0.33, 2.19, 19.43], [0.36, 6.13, 19.43], [0.58, 0.3, 19.82], [2.14, 6.05, 20.56], [4.52, 2.6, 20.71], [1.73, 2.64, 20.92], [4.94, 6.08, 21.09], [3.39, 0.31, 21.84], [0.02, 0.07, 22.16], [0.05, 3.96, 22.23], [3.18, 6.1, 22.16], [3.11, 2.22, 22.21], [3.4, 4.24, 22.55], [4.85, 2.14, 23.39], [1.77, 6.6, 23.39], [4.53, 6.56, 23.72], [2.04, 2.06, 23.79], [0.61, 4.3, 24.5], [2.75, 4.0, 25.09], [2.88, 7.86, 24.84], [0.39, 2.11, 24.95], [0.38, 6.19, 24.92], [0.63, 0.26, 25.23], [2.18, 6.02, 25.92], [1.46, 2.82, 26.38], [1.1, 7.73, 39.1], [4.67, 3.82, 37.79], [4.75, 7.81, 37.92], [1.2, 4.65, 38.19], [2.51, 3.12, 38.24], [2.45, 7.75, 37.58], [5.29, 1.86, 36.88], [1.85, 5.86, 36.15], [1.93, 1.87, 36.17], [4.04, 5.07, 36.03], [5.27, 6.68, 36.0], [4.07, 1.88, 35.25], [1.29, 3.86, 34.87], [4.69, 7.82, 33.98], [4.66, 3.86, 34.01], [1.29, 0.77, 34.01], [2.46, 6.98, 34.02], [2.45, 3.86, 33.21], [5.25, 5.84, 32.75], [1.86, 1.89, 31.92], [1.88, 5.83, 31.92], [4.07, 1.08, 31.97], [5.23, 2.73, 31.92], [4.11, 5.83, 31.08], [1.32, 7.76, 30.65], [4.68, 3.79, 29.84], [4.68, 7.82, 29.91], [1.29, 4.65, 29.78], [2.45, 3.0, 29.89], [2.51, 7.74, 29.0], [5.29, 1.74, 28.59], [1.86, 5.74, 27.86], [1.97, 1.76, 27.88], [3.99, 4.82, 27.85], [5.2, 6.34, 27.32], [4.13, 1.74, 26.95]], "largest_force_eV_per_A": 0.068}, "notes_on_the_results": {"warnings": ["BiFeO₃'s bare levels, and so the dipole, are those of its partly filled plane, and may be far from a real surface's. So may the line-up, where the crystals hardly bond."]}, "run_times": ["structure search with the learned potential PET-MAD and D3 (106 atoms): 461 s on 16 vCPUs (AMD EPYC).", "r²SCAN+rVV10 potentials and edges of a bulk crystal in our DFT code (10 atoms): 40 s on 16 vCPUs (AMD EPYC).", "HSE06 band edges of a bulk crystal in our DFT code (10 atoms): 28 s on 16 vCPUs (AMD EPYC).", "r²SCAN+rVV10 relaxation of a slab in our DFT code, 7 runs (36 to 106 atoms): 25 to 514 s each on 16 vCPUs (AMD EPYC, Intel Xeon).", "r²SCAN+rVV10 single point of a slab in our DFT code, 3 runs (106 atoms): 256 to 347 s each on 60 vCPUs (AMD EPYC, Intel Xeon).", "r²SCAN+rVV10 single point of a slab in our DFT code, 4 runs (36 to 70 atoms): 20 to 523 s each on 16 vCPUs (AMD EPYC, Intel Xeon)."]}